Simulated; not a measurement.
{"formula": "Ba5Ru2O10", "space_group": "C222_1", "property": "spontaneous polarisation and its reversal", "method": {"name": "the symmetry of the structure as r²SCAN relaxed it, within 0.03 Å", "program": "dft", "known_error": "A shallow polar well can be lost in this method, as that of SbSI, a real ferroelectric, was in our tests."}, "notes": ["The remaining notes are on the crystal's structure and ground state.", "r²SCAN can choose the wrong magnetic order, or give one to a crystal that really has none."], "caution": "The crystal's structure or ground state is in some doubt; see the notes after the results.", "structure": {"cell": {"a": 5.976, "b": 10.368, "c": 17.887}, "sites": [["Ba", "4b", 0, 0.1651, 0.25], ["Ba", "8c", 0.0038, 0.4985, 0.1346], ["Ba", "8c", 0.0288, 0.1625, 0.4851], ["Ru", "8c", 0.0028, 0.168, 0.8262], ["O", "4a", 0.6194, 0, 0], ["O", "4b", 0, 0.6843, 0.25], ["O", "8c", 0.0171, 0.0131, 0.8817], ["O", "8c", 0.2216, 0.095, 0.748], ["O", "8c", 0.2242, 0.2465, 0.6156], ["O", "8c", 0.2386, 0.2429, 0.8817]], "relaxed_in": "r²SCAN", "starting_structure": "a guess, made by putting other elements into another crystal's structure, and relaxing or resizing it with learned potentials"}, "values": {"spontaneous_polarisation_μC_per_cm2": 0}, "ground_state": {"method": "r²SCAN", "program": "dft", "energy_above_hull_meV_per_atom": 0, "magnetic_order": "antiferromagnetic"}, "notes_on_the_results": {"notes": ["The polar starting structure relaxes into one that isn't polar, and so has nothing to reverse.", "The remaining notes are on the crystal's structure and ground state.", "The crystal's relaxation began in space group Cmc2_1 with 34 atoms in the primitive cell, and didn't keep that symmetry.", "Without a U, the gap in r²SCAN of a compound with moments on an open d shell can be several times too narrow.", "The ground state leaves out spin–orbit coupling, which is strong on Ru, and can change or remove the moments, and with them the order and any gap."]}}